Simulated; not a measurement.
{"property": "nucleation of a metal on a surface: a small cluster, flat against heaped", "metal": "Cu", "atoms": 5, "substrate": "Si(100)-(2×1), with one Cl on each dimer atom", "series": ["Cu clusters on Si(100)-(2×1), with one Cl on each dimer atom, by the number of atoms", "Clusters of 5 atoms on Si(100)-(2×1), with one Cl on each dimer atom, by the metal", "Clusters of 5 Cu atoms, by the substrate"], "slab": "The slab was cut from the bulk crystal, with 7 atomic layers and an H-capped back. The lowest 2 layers and their H are held. Its cell has 80 atoms.", "method": "Plane-wave PAW DFT, with a dipole correction, a 2×2 k-mesh shifted off Γ and 0.03 eV of Gaussian smearing, from which the energies are extrapolated to none. r²SCAN+rVV10 (cutoff 510 eV) chose the structures. PBEsol (510 eV) and rev-vdW-DF2 (510 eV) relaxed those again wherever they give a value, with no wider search. All are on r²SCAN+rVV10's lattice. In the DFT code each final energy had a search for lower electronic states with collinear spins, which doesn't try every magnetic order. There is no spin–orbit, zero-point or thermal term, and no vibrations were calculated. The free atom is in each method's lowest state, which needn't be the real atom's.", "search": "The learned potentials PET-MAD-S v1.6.0 and PET-OMat-S v1.0.0 (with D3) and a third one relaxed 606 random, grown and altered starts, some of them as deep as the lone adatom, and any that split or came within 4.3 Å of its periodic image was dropped. r²SCAN+rVV10 at 450 eV on a 1×1 k-mesh shifted off Γ began to relax 43 of their low structures, and went on with 12, of which 4 had the full settings. A potential also chose some of the relaxations' steps, but every structure here ends on DFT's own forces (at most 0.06 eV/Å, or 0.08 in the other relaxed methods). The lone adatom was relaxed from a structure that another search had found.", "definitions": "A cluster is heaped if an atom sits on top of others, or stands over 1.2 Å above one and clearly further from the slab, so an upright one counts. Any other is called flat, and can be tilted, puckered or even three-dimensional. Either may be a saddle. One under which a bond of the slab has parted counts apart, as reacted. Reactions, alloying and defects weren't searched for. But for their difference, the energies are of the lower of flat and heaped, and a positive binding is a gain.", "known_errors": "This method missed our own marks against measurements. In r²SCAN+rVV10, dimers' binding on metals had a median error of 47% (0.09 eV; always guessing the measured median gives 34%), too strong in 6 of 14, with the right sign in 10 of 11 changes over 0.1 eV. Lone atoms' binding, nearly all on metals, had a median error of 26% (0.53 eV; always guessing the measured median gives 15%), too strong in 21 of 26, with the right sign in 48 of 62 changes over 0.1 eV. Whether the flat cluster of six is the lower gave the observed wetting in 50 of 59 pairs, and wrongly said 'wets' in 9 and 'does not wet' in 0, while guessing that metals alone are wetted gets 50. No nitride, silica or passivated face was among these. A search of twice the effort from another seed, on 25 random pairs of this sort, ended over 0.1 eV lower for 8 of 129 structures and as much higher for 1 (by at most 1.2 eV, or 11% of that one's binding against free atoms). It found 6 forms that the first hadn't, and missed 3. With a denser mesh (and a metal one layer thicker) or a wider sheet, the binding per atom of 12 clusters of four against free atoms moved by at most 0.09 eV (2%). Heaped less flat moved by at most 0.11 eV (10% of its mean size), but for one case whose new search missed the lowest heap, by 2.0 eV.", "doubts": ["Some of these results are doubtful; see the notes after them."], "note": "Its heaped form reaches 1.0 Å deeper than the flat one, into the surface or a hollow of it, and so isn't a mound on top.", "energies_eV": {"heaped less flat, for the whole cluster (positive if flat is lower)": {"r²SCAN+rVV10": -0.16, "PBEsol": -0.02, "rev-vdW-DF2": -0.15}, "binding per atom, against lone adatoms": {"r²SCAN+rVV10": 0.55, "PBEsol": 0.37, "rev-vdW-DF2": 0.59}, "binding of the last atom, against a lone adatom": {"r²SCAN+rVV10": 0.8, "PBEsol": 0.48, "rev-vdW-DF2": 0.78}, "energy per atom over the bulk metal": {"r²SCAN+rVV10": 1.26, "PBEsol": 1.08, "rev-vdW-DF2": 1.16}, "binding per atom, against free atoms": {"r²SCAN+rVV10": 2.88, "PBEsol": 3.0, "rev-vdW-DF2": 2.43}, "binding against two clusters, of 3 and 2 atoms": {"r²SCAN+rVV10": 0.95, "PBEsol": 0.71, "rev-vdW-DF2": 0.93}}, "agreement_on_the_sign": {"heaped less flat, for the whole cluster (positive if flat is lower)": "too close to tell, as a value is within 0.05 eV of zero", "binding per atom, against lone adatoms": "all 3 methods agree"}, "reacted_over_the_lowest_intact_in_r²SCAN+rVV10_eV": -1.66, "structures_in_r²SCAN+rVV10": {"surface_cell_ang": [[10.87, 0.0], [0.0, 10.87]], "flat": {"shape": "planar", "raised_atoms": 0, "distances_between_neighbours_ang": [2.36, 2.37, 2.38, 2.39, 2.39, 2.4], "each_atom's_nearest_in_the_slab_ang": ["Si 2.32, Si 2.36, Cl 2.37", "Cl 2.30, Si 2.40, Cl 2.41, Si 2.45", "Si 2.39, Cl 2.43, Cl 2.48, Si 2.48", "Si 2.58, Si 2.92, Si 2.93", "Cl 2.31, Si 2.36, Si 2.49"], "heights_over_the_clean_slab's_highest_atom_but_H_ang": [-0.99, -0.7, -0.89, -1.32, -0.97], "largest_move_of_a_slab_atom_but_H_ang": 1.53, "bader_charge_e": 0.54, "atoms'_Hirshfeld_moments_muB": [0.1, 0.0, 0.0, 0.1, 0.0], "moment_of_the_cell_muB": 1.0, "highest_filled_and_lowest_empty_level_on_the_mesh_from_the_vacuum_eV": [-4.87, -4.56], "binding_within_the_cluster_lifted_off_and_frozen_eV": 8.49, "binding_of_that_frozen_cluster_to_the_slab_eV": 5.75, "distance_to_its_periodic_image_ang": 6.4, "atoms_from_its_middle_ang": ["Cu 0.66 2.23 -0.02", "Cu -2.24 -0.43 0.27", "Cu 2.30 0.49 0.09", "Cu 0.00 -0.02 -0.35", "Cu -0.73 -2.26 0.01"], "nearest_slab_atoms_ang": ["Cl -2.47 1.48 1.54", "Cl -1.01 -4.28 1.10", "Si -1.56 2.01 -0.65", "Si 0.36 -2.54 -2.06", "Si 0.20 2.86 -2.25", "Cl 1.61 4.15 0.97", "Si 3.05 0.11 -2.16", "Si -2.37 0.23 -2.04", "Cl -4.26 -1.49 1.05", "Cl 4.34 1.45 1.00", "Si -4.33 -0.75 -0.96", "Cl 2.16 -1.68 1.27", "Si 2.28 -1.79 -0.90", "Si -0.52 -4.53 -1.00", "Si 1.19 4.67 -1.08", "Si 4.90 1.00 -1.01"]}, "heaped": {"shape": "three-dimensional", "raised_atoms": 3, "distances_between_neighbours_ang": [2.29, 2.29, 2.33, 2.41, 2.43, 2.44, 2.47, 2.58, 2.58], "each_atom's_nearest_in_the_slab_ang": ["Si 2.45, Si 2.45, Si 2.46", "Cl 2.16, Si 2.39", "Si 2.20, Si 2.27, Si 2.27", "Cl 2.16, Si 2.39", "Cl 2.38, Cl 2.38"], "heights_over_the_clean_slab's_highest_atom_but_H_ang": [-2.18, -0.54, -2.31, -0.53, -0.26], "largest_move_of_a_slab_atom_but_H_ang": 0.99, "bader_charge_e": 0.24, "atoms'_Hirshfeld_moments_muB": [0.0, 0.0, 0.0, 0.0, 0.0], "moment_of_the_cell_muB": 0.0, "work_function_eV": 4.21, "binding_within_the_cluster_lifted_off_and_frozen_eV": 8.99, "binding_of_that_frozen_cluster_to_the_slab_eV": 5.4, "distance_to_its_periodic_image_ang": 8.6, "atoms_from_its_middle_ang": ["Cu -1.33 -1.33 -1.02", "Cu -1.02 0.64 0.63", "Cu 0.42 0.41 -1.15", "Cu 0.62 -1.02 0.63", "Cu 1.31 1.30 0.90"], "nearest_slab_atoms_ang": ["Cl 0.97 -2.97 1.47", "Cl -2.97 0.97 1.47", "Si 0.63 0.62 -3.33", "Si 2.17 -0.86 -1.83", "Si -0.86 2.16 -1.82", "Cl 3.59 0.72 1.23", "Cl 0.72 3.59 1.23", "Si -2.84 1.29 -0.77", "Si 1.30 -2.83 -0.77", "Si -3.49 -0.63 -1.94", "Si -0.62 -3.49 -1.94", "Si -2.05 -2.05 -3.25"]}, "reacted": {"shape": "three-dimensional", "distances_between_neighbours_ang": [2.34, 2.41, 2.42, 2.42, 2.49, 2.55, 2.57, 2.62], "each_atom's_nearest_in_the_slab_ang": ["Cl 2.28, Si 2.40, Si 2.41, Si 2.54", "Si 2.26, Si 2.27, Si 2.36", "Cl 2.18, Si 2.42", "Si 2.39, Cl 2.51, Si 2.63", "Cl 2.22, Si 2.27"], "heights_over_the_clean_slab's_highest_atom_but_H_ang": [-0.77, -2.04, 0.37, -1.06, -0.01], "slab_bonds_parted": {"Cl–Si": 1, "Si–Si": 2}, "largest_move_of_a_slab_atom_but_H_ang": 2.71, "bader_charge_e": 0.65, "atoms'_Hirshfeld_moments_muB": [0.1, 0.1, 0.1, 0.1, 0.1], "moment_of_the_cell_muB": 1.0, "highest_filled_and_lowest_empty_level_on_the_mesh_from_the_vacuum_eV": [-5.24, -5.01], "distance_to_its_periodic_image_ang": 6.7, "atoms_from_its_middle_ang": ["Cu -2.03 0.06 -0.07", "Cu -0.26 0.92 -1.34", "Cu -0.05 0.79 1.07", "Cu 0.17 -1.34 -0.35", "Cu 2.16 -0.43 0.69"], "nearest_slab_atoms_ang": ["Cl 1.50 0.52 2.58", "Si 0.49 2.81 -2.31", "Si -1.45 2.39 -0.09", "Si 2.39 -1.69 -1.18", "Cl -3.65 -1.32 0.76", "Si -2.10 0.00 -2.48", "Cl -0.64 -3.52 0.58", "Si -4.02 -0.85 -1.35", "Si 0.68 -2.72 -2.53", "Cl 4.44 1.06 0.65", "Cl -0.97 3.76 1.44", "Si 1.90 1.40 -3.69", "Si -0.22 -4.49 -1.28"]}}, "lone_adatom": {"binding_against_the_free_atom_eV": {"r²SCAN+rVV10": 2.33, "PBEsol": 2.62, "rev-vdW-DF2": 1.85}, "in_r²SCAN+rVV10": {"each_atom's_nearest_in_the_slab_ang": ["Si 2.38, Si 2.38, Si 2.39, Si 2.39, Si 2.41, Si 2.54"], "heights_over_the_clean_slab's_highest_atom_but_H_ang": [-3.39], "largest_move_of_a_slab_atom_but_H_ang": 0.08, "bader_charge_e": 0.0, "atoms'_Hirshfeld_moments_muB": [0.0], "moment_of_the_cell_muB": 0.0, "work_function_eV": 4.76}}, "free_atom's_unpaired_electrons": {"r²SCAN+rVV10": 1.0, "PBEsol": 1.0, "rev-vdW-DF2": 1.0, "HSE06+D3(BJ)": 1.0}, "bulk_metal_cohesive_energy_eV": {"r²SCAN+rVV10": 4.14, "PBEsol": 4.08, "rev-vdW-DF2": 3.6}, "clean_slab_in_r²SCAN+rVV10": {"band_edges_from_the_vacuum_on_a_2x2_mesh_through_Gamma_eV": [-6.15, -4.9]}, "other_runs": "Those of the lone adatom, the clean slab and the other references are in this pair's record of two atoms, and each smaller cluster's in its own.", "notes_on_the_results": {"doubts": ["The lone adatom lies 3.4 Å below the slab's highest atom but H, and so in the surface or a hollow of it.", "An atom of the flat cluster of 4 lies 2.1 Å below the slab's highest atom but H, and so in the surface or a hollow of it.", "An atom of the heaped cluster of 4 lies 2.6 Å below the slab's highest atom but H, and so in the surface or a hollow of it.", "An atom of the flat cluster lies 1.3 Å below the slab's highest atom but H, and so in the surface or a hollow of it.", "An atom of the heaped cluster lies 2.3 Å below the slab's highest atom but H, and so in the surface or a hollow of it.", "In r²SCAN+rVV10 the lone adatom has sunk into the surface, while 3 of the 5 atoms of the cluster that the energies use lie over 1.5 Å higher. So its bindings against lone adatoms include the cost of bringing those up, and don't say how atoms bind when they meet on top of the surface.", "With 2, 3, 4 and 5 Cu a reacted structure lies lower in r²SCAN+rVV10, so the intact ones that the energies use are only metastable."]}, "run_times": ["relaxations with a learned potential, and not DFT, 5 runs (85 atoms): 1 to 44 s each on one shared H100.", "search for a cluster's structures on the learned potential PET-MAD-S v1.6.0 (85 atoms): 1,041 s on 8 vCPUs (AMD EPYC).", "search for a cluster's structures on the learned potential PET-OMat-S v1.0.0 (85 atoms): 498 s on 8 vCPUs (AMD EPYC).", "r²SCAN+rVV10 points of a first look at a cluster, in the DFT code, 8 runs (85 atoms): 74 to 316 s each on 8 vCPUs (AMD EPYC, AMD EPYC 9755, Intel Xeon).", "r²SCAN+rVV10 points of a first look at a cluster (first steps chosen on PET-MAD-S v1.6.0, corrected to them), in the DFT code, 9 runs (85 atoms): 86 to 376 s each on 8 vCPUs (AMD EPYC, AMD EPYC 9755, Intel Xeon).", "r²SCAN+rVV10 points of a first look at a cluster (first steps chosen on PET-OMat-S v1.0.0, corrected to them), in the DFT code, 11 runs (85 atoms): 83 to 178 s each on 8 vCPUs (AMD EPYC, Intel Xeon).", "r²SCAN+rVV10 points that relax a cluster (first steps chosen on PET-OMat-S v1.0.0, corrected to them), in the DFT code, 3 runs (85 atoms): 91 to 195 s each on 8 vCPUs (AMD EPYC, AMD EPYC 9755).", "r²SCAN+rVV10 points that relax a cluster, in the DFT code, 5 runs (85 atoms): 164 to 1,795 s each on 8 vCPUs (AMD EPYC, Intel Xeon).", "r²SCAN+rVV10 points that relax a cluster (first steps chosen on PET-MAD-S v1.6.0, corrected to them), in the DFT code, 2 runs (85 atoms): 73 to 80 s each on 8 vCPUs (Intel Xeon).", "r²SCAN+rVV10 points that relax a cluster, with the search for lower states (first steps chosen on PET-OMat-S v1.0.0, corrected to them), in the DFT code, 2 runs (85 atoms): 387 to 676 s each on 16 vCPUs (AMD EPYC, Intel Xeon).", "r²SCAN+rVV10 points that relax a cluster, with the search for lower states (first steps chosen on PET-MAD-S v1.6.0, corrected to them), in the DFT code (85 atoms): 327 s on 16 vCPUs (Intel Xeon 6975P-C).", "r²SCAN+rVV10 points that relax a cluster, with the search for lower states, in the DFT code (85 atoms): 559 s on 16 vCPUs (Intel Xeon 6975P-C).", "search for a cluster's structures at the lone adatom's depth, on the learned potential PET-MAD-S v1.6.0, 3 runs (85 atoms): 193 to 270 s each on 16 vCPUs (AMD EPYC).", "search for a cluster's structures at the lone adatom's depth, on the learned potential PET-OMat-S v1.0.0, 3 runs (85 atoms): 121 to 162 s each on 16 vCPUs (AMD EPYC, Intel Xeon).", "r²SCAN+rVV10 points of a first look at a cluster (first steps chosen on PET-MAD-S v1.6.0, corrected to them), in the DFT code, 6 runs (85 atoms): 23 to 44 s each on one H100.", "r²SCAN+rVV10 points of a first look at a cluster (first steps chosen on PET-OMat-S v1.0.0, corrected to them), in the DFT code, 8 runs (85 atoms): 17 to 45 s each on one H100.", "r²SCAN+rVV10 points that relax a cluster (first steps chosen on PET-OMat-S v1.0.0, corrected to them), in the DFT code (85 atoms): 18 s on one H100.", "PBEsol points that relax a cluster, with the search for lower states (first steps chosen on PET-OMat-S v1.0.0, corrected to them), in the DFT code (85 atoms): 657 s on 16 vCPUs (Intel Xeon).", "rev-vdW-DF2 points that relax a cluster, with the search for lower states (first steps chosen on PET-OMat-S v1.0.0, corrected to them), in the DFT code (85 atoms): 327 s on 16 vCPUs (Intel Xeon 6975P-C).", "r²SCAN+rVV10 single points of a cluster lifted off its slab, with the search for lower states, in the DFT code, 2 runs (5 atoms): 92 to 146 s each on 8 vCPUs (AMD EPYC 9755).", "PBEsol points that relax a cluster, with the search for lower states (first steps chosen on PET-MAD-S v1.6.0, corrected to them), in the DFT code (85 atoms): 264 s on 16 vCPUs (Intel Xeon).", "rev-vdW-DF2 points that relax a cluster, with the search for lower states (first steps chosen on PET-MAD-S v1.6.0, corrected to them), in the DFT code (85 atoms): 249 s on 16 vCPUs (Intel Xeon).", "r²SCAN+rVV10 points that relax a cluster, with the search for lower states, in the DFT code, 2 runs (85 atoms): 36 to 47 s each on one H100."]}